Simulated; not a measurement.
{"material": "amorphous Ge₂₁Si₁₂S₆₇", "family": "chalcogenide glasses", "design": {"Ge": 21, "As": 0, "Sb": 0, "Si": 12, "Ga": 0, "chalcogens": {"S": 100}}, "nominal_atomic_percent": {"Ge": 21, "Si": 12, "S": 67.0}, "method": "One small cell of this glass, which a learned potential quenched from the melt. r²SCAN-D3 in the DFT code relaxed the atoms without spin, in a cell whose volume the potential had set, and HSE06 was run on the result. A gap lies between a cell's highest filled and lowest empty levels at Γ. The gap without tail states leaves about four orbitals per hundred atoms out of each band. The formation energy is from the elements' crystals, with no correction. The quench is many orders of magnitude faster than any real melt's, and the glass has no hydrogen or pores, so a deposited film may be denser or lighter. This composition may crystallise or unmix when it is really melted. In tests r²SCAN-D3 lowered the potential's resting cells by 20 to 75 meV/atom, so the potential's structures are approximate.", "check_against_measurements": "None of these values has been checked against measurements.", "atoms_in_the_cell": {"Ge": 17, "S": 54, "Si": 10}, "shows_crystalline_order": false, "formation_energy_ev_per_atom": -0.389, "r2scan_gap_ev": 1.109, "r2scan_gap_without_tail_states_ev": 2.418, "hse06_gap_ev": 1.633, "hse06_gap_without_tail_states_ev": 3.075, "relaxation": {"converged": true, "steps": 11, "energy_change_ev": -1.248, "largest_force_left_ev_per_angstrom": 0.04}, "structure_from_the_learned_potential": {"cubic_cell_side_angstrom": 13.762, "positions_angstrom": {"Ge": [[11.825, 1.276, 6.303], [1.122, 6.752, 11.824], [12.56, 7.481, 12.569], [3.371, 0.74, 3.716], [9.379, 7.754, 7.665], [1.519, 9.602, 2.554], [4.678, 10.299, 1.643], [6.868, 7.986, 3.171], [11.378, 7.693, 5.479], [13.466, 0.777, 11.98], [11.826, 1.737, 9.21], [12.168, 7.57, 2.184], [7.794, 10.35, 0.768], [12.335, 10.485, 3.894], [5.792, 3.679, 13.696], [3.296, 1.874, 10.911], [4.123, 10.93, 4.08]], "S": [[4.609, 3.842, 11.535], [0.624, 7.611, 2.015], [5.261, 7.862, 1.535], [5.542, 0.238, 7.672], [7.815, 9.998, 2.99], [10.155, 1.457, 4.857], [4.858, 10.935, 9.473], [11.068, 11.925, 5.092], [8.49, 13.202, 2.842], [7.518, 6.511, 7.85], [1.476, 13.548, 12.886], [11.471, 6.226, 3.824], [9.038, 1.108, 13.572], [1.211, 4.544, 12.335], [11.872, 3.152, 7.501], [12.411, 2.265, 13.27], [2.641, 1.437, 13.136], [11.186, 6.476, 7.344], [10.138, 2.261, 10.602], [5.79, 11.093, 5.627], [5.967, 11.471, 0.229], [8.125, 6.389, 2.279], [9.52, 11.504, 13.694], [1.054, 6.803, 9.539], [11.363, 6.489, 0.428], [2.067, 9.59, 7.731], [1.313, 1.493, 6.381], [2.753, 2.405, 5.317], [0.341, 11.466, 2.988], [9.392, 9.067, 9.504], [9.479, 8.849, 5.703], [6.755, 5.635, 12.804], [11.723, 13.148, 11.816], [2.644, 10.164, 0.704], [2.961, 12.639, 5.312], [3.307, 7.077, 12.362], [11.499, 6.605, 10.741], [11.58, 13.53, 1.958], [3.878, 4.554, 0.933], [5.61, 0.66, 4.372], [5.994, 7.608, 5.193], [5.099, 0.36, 10.921], [11.502, 13.636, 8.019], [11.847, 9.586, 12.072], [8.064, 8.565, 13.217], [12.618, 9.413, 8.71], [7.149, 6.045, 5.886], [13.158, 9.024, 5.37], [2.365, 12.927, 8.906], [13.63, 0.824, 5.057], [1.648, 10.062, 10.928], [0.151, 1.747, 10.028], [2.806, 9.138, 4.347], [11.175, 9.556, 2.24]], "Si": [[0.84, 8.881, 9.331], [4.465, 13.022, 9.253], [3.239, 5.001, 12.754], [5.034, 13.05, 5.834], [7.083, 7.039, 0.529], [10.417, 13.428, 3.741], [10.769, 1.232, 12.354], [11.345, 8.638, 10.245], [2.743, 10.874, 9.274], [9.645, 13.257, 1.084]]}}, "structure_relaxed_by_dft": {"cubic_cell_side_angstrom": 13.762, "positions_angstrom": {"Ge": [[11.85, 1.279, 6.138], [1.173, 6.456, 11.979], [12.606, 7.188, 12.508], [3.565, 0.696, 3.379], [9.413, 7.864, 7.687], [1.439, 9.648, 2.456], [4.677, 10.46, 1.779], [7.023, 8.213, 3.411], [11.302, 7.679, 5.411], [13.425, 0.892, 11.904], [11.913, 1.805, 9.016], [12.202, 7.454, 2.151], [7.816, 10.572, 0.848], [12.134, 10.489, 3.718], [5.916, 3.664, 0.139], [3.273, 1.795, 11.205], [4.025, 10.846, 4.19]], "S": [[4.587, 3.774, 11.838], [0.616, 7.716, 1.71], [5.307, 8.122, 1.83], [5.31, 0.235, 7.677], [7.767, 10.312, 3.11], [10.056, 1.474, 4.813], [5.059, 10.912, 9.637], [10.812, 11.953, 4.759], [8.348, 13.523, 2.543], [7.416, 6.922, 8.033], [1.314, 13.557, 12.887], [11.661, 6.14, 3.867], [8.945, 1.264, 13.239], [1.227, 4.328, 12.655], [12.057, 3.179, 7.263], [12.263, 2.407, 13.081], [2.608, 1.307, 13.426], [11.121, 6.495, 7.274], [10.134, 2.398, 10.248], [5.505, 10.954, 5.841], [5.898, 11.624, 0.363], [8.13, 6.58, 2.412], [9.524, 11.6, 13.645], [1.283, 6.543, 9.728], [11.544, 6.207, 0.451], [2.409, 9.304, 7.86], [1.433, 1.26, 6.057], [2.666, 2.356, 4.893], [0.126, 11.418, 2.724], [9.651, 9.161, 9.491], [9.362, 8.801, 5.639], [6.682, 5.822, 13.008], [11.65, 13.285, 11.593], [2.704, 10.427, 0.785], [2.871, 12.666, 5.016], [3.172, 6.969, 12.818], [11.564, 6.415, 10.681], [11.505, 0.037, 1.773], [3.972, 4.352, 1.301], [5.734, 0.487, 4.365], [5.83, 7.487, 5.188], [5.12, 0.316, 11.054], [11.594, 13.668, 7.874], [12.052, 9.327, 12.146], [8.032, 8.763, 13.343], [12.93, 9.245, 8.766], [6.989, 6.137, 6.185], [12.961, 9.178, 5.311], [2.39, 12.694, 9.061], [13.568, 0.788, 4.814], [1.855, 9.824, 11.028], [0.172, 1.859, 9.955], [2.653, 9.09, 4.253], [10.982, 9.302, 2.221]], "Si": [[1.112, 8.632, 9.417], [4.494, 12.974, 9.396], [3.234, 4.84, 13.17], [4.913, 13.038, 5.839], [7.066, 7.235, 0.662], [10.27, 13.595, 3.497], [10.7, 1.398, 12.043], [11.567, 8.502, 10.225], [2.962, 10.675, 9.402], [9.602, 13.511, 0.832]]}}, "run_times": ["a learned potential's quench at 0.5 K/ps in LAMMPS, 4 melts to a run, 4 runs (400 atoms): 5,088 to 7,165 s each on 4 vCPUs (AMD EPYC, Intel Xeon).", "a learned potential's quench of 6 small cells in LAMMPS (81 atoms): 200 s on 4 vCPUs (AMD EPYC).", "r²SCAN-D3 relaxation, 6 runs (80 to 82 atoms): 71 to 868 s each on 16 vCPUs (AMD EPYC, Intel Xeon).", "r²SCAN-D3 single point, 6 runs (80 to 82 atoms): 8 to 15 s each on 16 vCPUs (AMD EPYC, Intel Xeon).", "HSE06 single point, 6 runs (80 to 82 atoms): 17 to 53 s each on 16 vCPUs (AMD EPYC, Intel Xeon)."]}